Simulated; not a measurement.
{"series": "W clusters on Ru(0001), with a quarter layer of O in hcp hollows (2×2)", "what_changes": "the number of atoms", "about": "These values are gathered from the members' own records, and the series may have further members that aren't given here. A pair of members is compared in the methods that have both. The methods disagree on it if two put it in opposite orders, each by more than any stated margin, and it's otherwise too close to tell if one is within that margin. Signs are counted likewise. A percentage is null where the mean size is within the margin. Agreement between methods doesn't show that they're right.", "quantities": [{"quantity": "energy per atom over the bulk metal, in eV", "methods_and_checks": ["Slab DFT in our DFT code, on the lowest flat and heaped clusters that a search with learned potentials and DFT found. Each semilocal method relaxed those, and any hybrid's or VASP's values are single points. A positive binding is a gain. One that breaks or much stretches a bond of the slab counts as reacted, and is used only where no other was found, or where most clusters react. A cluster is heaped if an atom sits on top of others, or stands over 1.2 Å above one and clearly further from the slab, so an upright one counts. Any other is called flat, and can be tilted, puckered or even three-dimensional. Either may be a saddle. This method missed our own marks against measurements. In r²SCAN+rVV10, dimers' binding on metals had a median error of 47% (0.09 eV; always guessing the measured median gives 34%), too strong in 6 of 14, with the right sign in 10 of 11 changes over 0.1 eV. Lone atoms' binding, nearly all on metals, had a median error of 26% (0.53 eV; always guessing the measured median gives 15%), too strong in 21 of 26, with the right sign in 48 of 62 changes over 0.1 eV. Whether the flat cluster of six is the lower gave the observed wetting in 50 of 59 pairs, and wrongly said 'wets' in 9 and 'does not wet' in 0, while guessing that metals alone are wetted gets 50. No nitride, silica or passivated face was among these. The search can miss a form's lowest cluster, and the slab, its mesh or a sheet's cell can be too small. A search of twice the effort from another seed, on 25 random pairs whose surface mostly stays intact, ended over 0.1 eV lower for 8 of 129 structures and as much higher for 1 (by at most 1.2 eV, or 11% of that one's binding against free atoms). It found 6 forms that the first hadn't, and missed 3. With a denser mesh (and a metal one layer thicker) or a wider sheet, the binding per atom of 12 clusters of four against free atoms moved by at most 0.09 eV (2%). Heaped less flat moved by at most 0.11 eV (10% of its mean size), but for one case whose new search missed the lowest heap, by 2.0 eV."], "members": [{"member": "2 atoms", "note": "The surface reacts, and a lower structure may well have been missed.", "r²SCAN+rVV10": -0.18, "RPBE": -0.45, "PBEsol": -0.1}, {"member": "3 atoms", "note": "The surface reacts, and a lower structure may well have been missed.", "r²SCAN+rVV10": -0.27, "RPBE": -0.47, "PBEsol": -0.19}], "agreement": {"margin": 0.04, "all methods": {"on_each_member's_sign": {"agree": 2, "disagree": 0}, "on_each_pair's_order": {"agree": 0, "disagree": 0, "too_close_to_tell": 1}}, "RPBE against r²SCAN+rVV10": {"on_each_member's_sign": {"agree": 2, "disagree": 0}, "on_each_pair's_order": {"agree": 0, "disagree": 0, "too_close_to_tell": 1}, "mean_difference": -0.235, "mean_absolute_difference_as_percent_of_the_mean_size": 104.4, "mean_absolute_difference_in_changes_between_members_as_percent_of_their_mean_size": 77.8}, "PBEsol against r²SCAN+rVV10": {"on_each_member's_sign": {"agree": 2, "disagree": 0}, "on_each_pair's_order": {"agree": 1, "disagree": 0}, "mean_difference": 0.08, "mean_absolute_difference_as_percent_of_the_mean_size": 35.6, "mean_absolute_difference_in_changes_between_members_as_percent_of_their_mean_size": 0.0}}}]}